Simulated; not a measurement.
{"material": "Fm-3m Co₂MnSn(110) on F-43m AlAs(110)", "family": "metals on semiconductors and insulators", "design": {"substrate": "AlAs", "film": "Co2MnSn", "fit": 1}, "method": "One abrupt interface between two stoichiometric slabs in vacuum, at 0 K, with the film strained to the substrate. Indices are on the axes of each space group's standard setting. Each crystal was relaxed beforehand in r²SCAN+rVV10 in VASP. The learned potential PET-MAD ranked its faces and endings, and with D3 chose the arrangement, and but for magnetic metals and some other magnets set the film's thinning and inner displacements and each slab's far face, which DFT holds as they are. r²SCAN+rVV10 in our DFT code (PAW, 480 eV, dipole correction) relaxed up to 6 Å on each side of the interface, and the same atoms of each slab alone, for up to three pairs of endings. The values are those of the pair with the highest work of separation less the cost of its two cuts, which is the potential's less what the bare slabs gain in DFT. Band edges are those of the unstrained bulk crystals in HSE06, plus any spin–orbit shift from r²SCAN in VASP, lined up by the atoms' potentials in each slab's middle, and followed to the interface along any field there.", "check_against_measurements": {"summary": "The barriers were compared with published measurements on 249 pairs, whatever face was measured and with a pair's two barriers related by its measured gap, and were 0.45 eV off for electrons and 0.53 for holes (root mean square), with the largest misses on wide gaps. Their differences between two substrates under one metal beat predicting none, though for electrons only narrowly without the gaps of over 5 eV, but those between two metals on one substrate didn't: they were 0.44 eV off against 0.38, though 70% of those measured at 0.2 eV or more had the right sign. The works were compared with those of 62 pairs, mostly from liquid drops on ceramics or glass and then raised by 28% (the median by which the solid metals' calculated surface energies exceed their liquids' measured surface tensions), and were 0.76 J/m² too high on average, most of all on nitrides, SiC and diamond, and their differences were worse than predicting none (1.04 against 0.54 J/m²). The dipole is unchecked. Where two metals' barriers were calculated to differ by 0.65 eV or more, the measured difference was typically a third of that, so a ranking of metals is the calculation's, and may not hold in real contacts. The 25 electron barriers that were calculated at 0.6 eV or less, with 1.5 eV or more for holes, were 0.5 eV too low on average. About a fifth of the library was added after this comparison: most of its magnets, ordered alloys and semimetals, every crystal of over 24 atoms, and those with Pr, Nd or a noble gas. Eleven electron barriers with those metals, seven of them Cr's, were then 0.77 eV off, or 0.43 without Cr on BN, which was 2.2 eV too low. Three more were stopped unfinished.", "properties": {"electron barrier": {"bar": "missed, with an error in a change of substrate of 0.63 eV, against a bar of 0.40 and 1.31 for predicting no change", "least_change_taken_as_resolved": "0.65 eV"}, "hole barrier": {"bar": "missed, with an error in a change of substrate of 0.80 eV, against a bar of 0.40 and 1.71 for predicting no change", "least_change_taken_as_resolved": "0.8 eV"}}, "failed": {"a barrier's change between two metals on one substrate": "an error of 0.44 eV, against a bar of 0.40 and 0.38 for predicting no change", "work of separation": "an error in a change of 1.04 J/m², against a bar of 0.45 and 0.54 for predicting no change"}}, "known_limit": "Against measurements of liquid metals on crystals with a gap, this method's works of separation did worse than predicting no change. They are those of ideal, clean faces, and can be many times the measured ones, above all on diamond, SiC and nitrides. Our DFT code often warns that a k-mesh, which is shifted off Γ, lacks the crystal's symmetry. For 107 bulk crystals with that warning, the HSE06 gaps were within 0.1 eV of VASP's. Its effect on the slabs is untested.", "warnings": ["r²SCAN often makes a magnetic metal's moments too large, as it may Co₂MnSn's.", "Nothing tests how far the two crystals would react in time, or whether this interface could be grown. Other faces, endings or oxygen contents can give very different values."], "substrate": {"formula": "AlAs", "space_group": "F-43m", "lattice_lengths_A": [5.667, 5.667, 5.667], "face": "(110)", "cells_in_the_ending": 1, "outer_planes_before_relaxing": "AlAs, AlAs at 2.0 Å", "on_the_relaxed_bare_face": "each element's outermost atom lies at a depth of 0.0 Å for As and 0.7 Å for Al", "hse06_gap_eV": 1.98, "r2scan_rvv10_gap_without_spin_orbit_coupling_eV": 1.76, "spin_orbit_coupling_included": true, "bare_ionisation_energy_eV": 5.74, "bare_electron_affinity_eV": 3.76}, "film": {"formula": "Co2MnSn", "space_group": "Fm-3m", "lattice_lengths_A": [5.935, 5.935, 5.935], "face": "(110)", "cells_in_the_ending": 1, "outer_planes_before_relaxing": "Co₂MnSn, Co₂MnSn at 2.1 Å", "on_the_relaxed_bare_face": "each element's outermost atom lies at a depth of 0.0 Å for Sn, 0.3 Å for Co and 0.3 Å for Mn", "note": "The lattice lengths are the unstrained crystal's, and the bare levels the strained film's.", "bare_work_function_eV": 4.55}, "fit": "1 cell of Co₂MnSn(110) on 1 of AlAs(110), with [1-10] along [1-10], in 22.7 Å² and 42 atoms; the film is strained by −4.5% and −4.5% in the plane and +5.0% along its normal", "values": {"electron_barrier_eV": 0.44, "hole_barrier_eV": 1.54, "work_of_separation_J_per_m2": 1.98, "shortest_distance_across_A": 2.34, "interface_dipole_eV": 0.34}, "standard_errors": {}, "definitions": {"electron_barrier_eV": "The substrate's conduction edge less the Fermi level.", "hole_barrier_eV": "The Fermi level less the substrate's valence edge.", "work_of_separation_J_per_m2": "The energy to part the interface into two relaxed slabs, with the film still strained.", "shortest_distance_across_A": "The shortest distance between an atom of the substrate and one of the film.", "interface_dipole_eV": "How far joining raises the film's levels against the substrate's, from where a common vacuum level puts them."}, "search": ["the learned potential PET-MAD, with D3's dispersion, relaxed 32 placings, and has a work of separation of 1.99 J/m² for this one", "AlAs ends, before relaxing and in one cell of its face, in AlAs, AlAs at 2.0 Å", "Co₂MnSn ends, before relaxing and in one cell of its face, in Co₂MnSn, Co₂MnSn at 2.1 Å", "the potential has no spin, and was given Ni in place of Co and Cr in place of Mn", "in the search, magnetic Co₂MnSn kept its bulk's structure throughout"], "other_endings": [], "bonding": "shortest distance across 2.34 Å (Co–As, the film's atom first); contacts within 1.17 times their covalent radii and 0.7 Å of both atoms' shortest: Co–As 8.8 per nm² at 2.34–2.48 Å, Co–Al 4.4 per nm² at 2.62 Å, Mn–As 4.4 per nm² at 2.66 Å, Mn–Al 4.4 per nm² at 2.66 Å, Sn–Al 4.4 per nm² at 2.74 Å", "magnetism": ["bulk Co₂MnSn is ferromagnetic, with 1.0 µB on Co and 3.4 µB on Mn and 5.2 µB for each formula unit, which came lowest from 10 collinear starts in VASP's r²SCAN before it was relaxed, by 96 meV for each magnetic atom; longer and non-collinear orders weren't tried, and the real crystal's may differ", "in our DFT code's spheres, which differ from VASP's, its magnetic atoms nearest the interface have 0.9 to 1.2 µB on Co and 3.3 µB on Mn, against 1.3 µB on Co and 3.4 µB on Mn at the bare face; inside the slab they have 1.1 µB on Co and 3.3 µB on Mn", "with spins started as in the bulk, the joined cell has 32.6 µB, and its parts 32.9"], "moments_of_the_structures_atoms_bohr_magnetons": [0.0, -0.0, -0.0, 0.0, 0.0, -0.0, -0.0, 0.0, 0.0, -0.0, -0.0, 0.0, 0.0, -0.0, 0.01, 0.01, -0.0, 0.01, 1.43, 1.42, 3.54, -0.06, 1.12, 1.11, 3.28, -0.05, 1.06, 1.08, 3.27, -0.05, 1.07, 1.06, 3.23, -0.05, 1.23, 1.19, 3.23, -0.05, 0.86, 1.23, 3.33, -0.03], "structure": {"cell_A": [[4.007, 0.0, 0.0], [0.0, 5.667, 0.0], [0.0, 0.0, 43.2]], "symbols": "Al As Al As Al As Al As Al As Al As Al As Al As Al As Co Co Mn Sn Co Co Mn Sn Co Co Mn Sn Co Co Mn Sn Co Co Mn Sn Co Co Mn Sn", "substrate_atoms": 18, "positions_from_the_learned_potential_A": [[4.0, 5.24, 7.62], [2.0, 4.08, 6.94], [2.0, 2.85, 9.06], [4.01, 1.43, 9.17], [0.0, 5.65, 11.17], [2.0, 4.22, 11.13], [2.0, 2.83, 13.16], [0.0, 1.42, 13.16], [0.0, 0.0, 15.16], [2.0, 4.25, 15.16], [2.0, 2.83, 17.16], [0.0, 1.42, 17.16], [4.01, 5.66, 19.14], [2.0, 4.26, 19.18], [2.0, 2.82, 21.15], [0.01, 1.44, 21.13], [3.92, 0.06, 23.1], [2.04, 4.21, 23.17], [0.75, 0.44, 36.26], [0.75, 3.28, 36.26], [2.75, 1.86, 36.26], [2.75, 4.7, 36.26], [2.75, 3.28, 34.06], [2.75, 0.44, 34.06], [0.75, 4.7, 34.06], [0.75, 1.86, 34.06], [0.75, 0.44, 31.86], [0.75, 3.28, 31.86], [2.75, 1.86, 31.86], [2.75, 4.7, 31.86], [2.75, 3.28, 29.66], [2.75, 0.44, 29.66], [0.75, 4.7, 29.66], [0.75, 1.86, 29.66], [0.75, 0.44, 27.45], [0.75, 3.28, 27.45], [2.75, 1.86, 27.45], [2.75, 4.7, 27.45], [2.75, 3.28, 25.25], [2.75, 0.44, 25.25], [0.75, 4.7, 25.25], [0.75, 1.86, 25.25]], "relaxed_positions_A": [[4.0, 5.24, 7.62], [2.0, 4.08, 6.94], [2.0, 2.85, 9.06], [4.01, 1.43, 9.17], [0.0, 5.65, 11.17], [2.0, 4.22, 11.13], [2.0, 2.83, 13.16], [0.0, 1.42, 13.16], [0.0, 0.0, 15.16], [2.0, 4.25, 15.16], [2.0, 2.83, 17.16], [0.0, 1.42, 17.16], [4.02, 5.65, 19.15], [2.01, 4.24, 19.18], [2.03, 2.82, 21.18], [0.02, 1.41, 21.14], [3.9, -0.09, 23.05], [1.92, 4.07, 23.28], [0.28, 0.07, 36.14], [0.28, 2.9, 36.14], [2.28, 1.48, 36.14], [2.28, 4.32, 36.14], [2.28, 2.9, 33.94], [2.28, 0.07, 33.94], [0.28, 4.32, 33.94], [0.28, 1.48, 33.94], [0.28, 0.07, 31.73], [0.28, 2.9, 31.73], [2.28, 1.48, 31.73], [2.28, 4.32, 31.73], [2.28, 2.93, 29.57], [2.28, 0.05, 29.57], [0.27, 4.32, 29.58], [0.27, 1.49, 29.59], [0.27, 0.11, 27.4], [0.27, 2.88, 27.43], [2.27, 1.49, 27.41], [2.27, 4.34, 27.43], [2.27, 2.94, 25.31], [2.3, 0.03, 25.12], [0.27, 4.3, 25.35], [0.27, 1.53, 25.22]], "largest_force_eV_per_A": 0.069}, "run_times": ["structure search with the learned potential PET-MAD and D3 (42 atoms): 88 s on 16 vCPUs (AMD EPYC).", "r²SCAN+rVV10 potentials and edges of a bulk crystal in our DFT code (2 atoms): 4 s on 16 vCPUs (AMD EPYC).", "HSE06 band edges of a bulk crystal in our DFT code (2 atoms): 6 s on 16 vCPUs (AMD EPYC).", "r²SCAN+rVV10 relaxation of a slab in our DFT code, 3 runs (18 to 42 atoms): 20 to 472 s each on 16 vCPUs (AMD EPYC).", "r²SCAN+rVV10 single point of a slab in our DFT code, 3 runs (18 to 42 atoms): 12 to 461 s each on 16 vCPUs (AMD EPYC)."]}